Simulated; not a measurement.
{"material": "Fm-3m BaO(100) on P-3m1 AgScSe₂(10-12)", "family": "junctions of semiconductors and insulators", "design": {"substrate": "AgScSe2", "film": "BaO", "fit": 1}, "method": "One abrupt interface between two stoichiometric slabs in vacuum, at 0 K, with the film strained to the substrate. Indices are on the axes of each space group's standard setting. Each crystal was relaxed beforehand in r²SCAN+rVV10 in VASP. The learned potential PET-MAD ranked its faces and endings, and with D3 chose the arrangement, and but for magnetic metals and some other magnets set the film's thinning and inner displacements and each slab's far face, which DFT holds as they are. r²SCAN+rVV10 in our DFT code (PAW, 480 eV, dipole correction) relaxed up to 6 Å on each side of the interface, and the same atoms of each slab alone, for up to three pairs of endings. The values are those of the pair with the highest work of separation less the cost of its two cuts, which is the potential's less what the bare slabs gain in DFT. Band edges are those of the unstrained bulk crystals in HSE06, plus any spin–orbit shift from r²SCAN in VASP, lined up by the atoms' potentials in each slab's middle, and followed to the interface along any field there.", "check_against_measurements": {"summary": "The valence offsets were compared with published measurements on 103 pairs, whatever face was measured, and the conduction offsets on 40, many of them derived from measured gaps. They were 0.91 and 0.93 eV off (root mean square). Half of the valence offsets were within 0.38 eV, but 19 missed by over 1 eV, and the worst by 3.9 eV. Sorted afterwards, those with a face that is said to be made neutral by a partly filled plane, or with a warning of a field, did no better than predicting no change, and those with a gap of over 6 eV were about 1.2 eV off. The work and the dipole are unchecked. About a fifth of the library was added after this comparison: most of its magnets, ordered alloys and semimetals, every crystal of over 24 atoms, and those with Pr, Nd or a noble gas.", "properties": {"valence offset": {"bar": "missed, with a mean error in a change of 0.92 eV, against a bar of 0.35 and 1.76 for predicting no change", "least_change_taken_as_resolved": "0.95 eV"}, "conduction offset": {"bar": "missed, with a mean error in a change of 0.70 eV, against a bar of 0.35 and 1.42 for predicting no change", "least_change_taken_as_resolved": "0.95 eV"}}}, "known_limit": "Our DFT code often warns that a k-mesh, which is shifted off Γ, lacks the crystal's symmetry. For 107 bulk crystals with that warning, the HSE06 gaps were within 0.1 eV of VASP's. Its effect on the slabs is untested.", "warnings": ["Nothing tests how far the two crystals would react in time, or whether this interface could be grown. Other faces, endings or oxygen contents can give very different values."], "caution": "Some of these results are doubtful; see the notes after them.", "substrate": {"formula": "AgScSe2", "space_group": "P-3m1", "lattice_lengths_A": [3.885, 3.885, 6.591], "face": "(10-12)", "cells_in_the_ending": 1, "outer_planes_before_relaxing": "Se, AgSc at 0.3 Å, Se at 0.6 Å, Se at 2.4 Å", "on_the_relaxed_bare_face": "each element's outermost atom lies at a depth of 0.0 Å for Se, 0.4 Å for Sc and 0.4 Å for Ag", "hse06_gap_eV": 1.35, "r2scan_rvv10_gap_without_spin_orbit_coupling_eV": 0.91, "spin_orbit_coupling_included": true, "bare_ionisation_energy_eV": 5.37, "bare_electron_affinity_eV": 4.02}, "film": {"formula": "BaO", "space_group": "Fm-3m", "lattice_lengths_A": [5.516, 5.516, 5.516], "face": "(100)", "cells_in_the_ending": 1, "outer_planes_before_relaxing": "BaO, BaO at 2.8 Å", "on_the_relaxed_bare_face": "each element's outermost atom lies at a depth of 0.0 Å for Ba and 0.2 Å for O", "note": "The lattice lengths are the unstrained crystal's, and the bare levels the strained film's.", "hse06_gap_eV": 3.23, "r2scan_rvv10_gap_without_spin_orbit_coupling_eV": 2.27, "spin_orbit_coupling_included": true, "bare_ionisation_energy_eV": 3.9, "bare_electron_affinity_eV": 0.67}, "fit": "5 cells of BaO(100) on 2 of AgScSe₂(10-12), with [011] along [1-210], in 73.2 Å² and 150 atoms; the film is strained by −0.4% and −3.4% in the plane and +1.5% along its normal", "values": {"valence_offset_eV": -0.9, "conduction_offset_eV": 0.97, "work_of_separation_J_per_m2": 0.88, "shortest_distance_across_A": 1.88, "interface_dipole_eV": -2.38, "alignment": "straddling (type I), with the lower conduction edge in AgScSe₂ and the higher valence edge in AgScSe₂"}, "standard_errors": {}, "definitions": {"valence_offset_eV": "The film's valence edge less the substrate's.", "conduction_offset_eV": "The film's conduction edge less the substrate's.", "work_of_separation_J_per_m2": "The energy to part the interface into two relaxed slabs, with the film still strained.", "shortest_distance_across_A": "The shortest distance between an atom of the substrate and one of the film.", "interface_dipole_eV": "How far joining raises the film's levels against the substrate's, from where a common vacuum level puts them."}, "search": ["the learned potential PET-MAD, with D3's dispersion, relaxed 32 placings, and has a work of separation of 0.93 J/m² for this one", "AgScSe₂ ends, before relaxing and in one cell of its face, in Se, AgSc at 0.3 Å, Se at 0.6 Å, Se at 2.4 Å", "BaO ends, before relaxing and in one cell of its face, in BaO, BaO at 2.8 Å"], "other_endings": [], "bonding": "shortest distance across 1.88 Å (O–Sc, the film's atom first); contacts within 1.17 times their covalent radii and 0.7 Å of both atoms' shortest: O–Sc 1.4 per nm² at 1.88 Å, Ba–Se 6.8 per nm² at 3.17–3.71 Å, Ba–Ag 1.4 per nm² at 3.72 Å", "structure": {"cell_A": [[3.885, 0.0, 0.0], [0.0, 18.839, 0.0], [0.0, 0.0, 56.0]], "symbols": "Se Ag Sc Se Se Ag Sc Se Se Ag Sc Se Se Ag Sc Se Se Ag Sc Se Se Ag Sc Se Se Ag Sc Se Se Ag Sc Se Se Ag Sc Se Se Ag Sc Se Se Ag Sc Se Se Ag Sc Se Se Ag Sc Se Se Ag Sc Se Se Ag Sc Se Se Ag Sc Se Se Ag Sc Se Se Ag Sc Se Se Ag Sc Se Se Ag Sc Se Ba O Ba O Ba O Ba O Ba O Ba O Ba O Ba O Ba O Ba O Ba O Ba O Ba O Ba O Ba O Ba O Ba O Ba O Ba O Ba O Ba O Ba O Ba O Ba O Ba O Ba O Ba O Ba O Ba O Ba O Ba O Ba O Ba O Ba O Ba O", "substrate_atoms": 80, "positions_from_the_learned_potential_A": [[1.94, 3.78, 7.14], [1.94, 6.94, 7.83], [3.88, 1.99, 7.6], [1.94, 0.11, 7.5], [3.88, 6.16, 9.52], [3.88, 9.02, 9.64], [1.94, 4.29, 9.76], [0.0, 2.42, 10.17], [1.94, 8.6, 11.85], [1.94, 2.01, 12.16], [0.0, 6.72, 12.16], [1.94, 4.85, 12.47], [3.89, 1.58, 14.2], [0.0, 4.42, 14.52], [1.94, 9.13, 14.52], [0.0, 7.25, 14.83], [1.94, 3.99, 16.56], [1.94, 6.82, 16.87], [0.0, 2.11, 16.87], [1.94, 0.23, 17.18], [3.89, 6.39, 18.91], [-0.0, 9.22, 19.22], [1.94, 4.51, 19.22], [0.0, 2.64, 19.54], [1.94, 8.8, 21.26], [1.94, 2.21, 21.58], [-0.0, 6.92, 21.58], [1.94, 5.04, 21.89], [3.89, 1.78, 23.62], [-0.0, 4.61, 23.93], [1.94, 9.32, 23.93], [0.0, 7.48, 24.32], [1.95, 4.15, 25.99], [1.96, 6.75, 26.42], [0.01, 2.37, 26.24], [1.95, 0.44, 26.52], [0.02, 6.29, 28.72], [0.0, 18.75, 28.39], [1.96, 4.43, 29.29], [0.02, 2.55, 28.91], [1.94, 13.2, 7.14], [1.94, 16.36, 7.83], [3.88, 11.41, 7.6], [1.94, 9.53, 7.5], [3.88, 15.58, 9.52], [3.88, 18.44, 9.64], [1.94, 13.71, 9.76], [0.0, 11.84, 10.17], [1.94, 18.02, 11.85], [1.94, 11.43, 12.16], [-0.0, 16.14, 12.16], [1.94, 14.26, 12.47], [3.89, 11.0, 14.2], [0.0, 13.84, 14.52], [1.94, 18.55, 14.52], [0.0, 16.67, 14.83], [1.94, 13.41, 16.56], [1.94, 16.24, 16.87], [0.0, 11.53, 16.87], [1.94, 9.65, 17.18], [3.89, 15.81, 18.91], [-0.0, 18.64, 19.22], [1.94, 13.93, 19.22], [0.0, 12.06, 19.54], [1.94, 18.21, 21.26], [1.94, 11.63, 21.58], [-0.0, 16.34, 21.58], [1.94, 14.46, 21.89], [3.89, 11.2, 23.62], [-0.0, 14.03, 23.93], [1.94, 18.74, 23.93], [3.88, 16.86, 24.25], [1.95, 13.73, 25.94], [1.89, 16.53, 26.37], [0.01, 11.83, 26.3], [1.95, 10.0, 26.62], [0.01, 16.13, 28.65], [0.01, 8.58, 27.72], [1.95, 14.26, 28.47], [0.0, 12.48, 28.95], [0.05, 10.08, 48.86], [1.99, 11.96, 48.69], [1.99, 11.97, 46.08], [0.04, 10.09, 46.14], [0.05, 10.08, 43.26], [1.99, 11.97, 43.26], [1.99, 11.97, 40.46], [0.05, 10.08, 40.46], [0.05, 10.08, 37.66], [1.99, 11.97, 37.66], [1.99, 11.94, 34.86], [0.04, 10.04, 34.94], [0.04, 13.85, 32.11], [1.98, 11.89, 32.3], [0.05, 6.31, 48.86], [1.99, 8.19, 48.69], [1.99, 8.2, 46.08], [0.04, 6.32, 46.14], [0.05, 6.32, 43.26], [1.99, 8.2, 43.26], [1.99, 8.2, 40.46], [0.05, 6.32, 40.46], [0.05, 6.32, 37.66], [1.99, 8.2, 37.66], [1.99, 8.28, 34.79], [0.04, 6.22, 34.7], [0.05, 10.21, 31.74], [1.98, 8.24, 32.18], [0.05, 2.55, 48.86], [1.99, 4.43, 48.69], [1.99, 4.44, 46.08], [0.04, 2.55, 46.14], [0.05, 2.55, 43.26], [1.99, 4.43, 43.26], [1.99, 4.43, 40.46], [0.05, 2.55, 40.46], [0.05, 2.55, 37.66], [1.99, 4.43, 37.66], [1.98, 4.45, 34.93], [0.04, 2.65, 34.76], [0.04, 6.53, 31.96], [1.96, 4.48, 31.18], [0.05, 17.62, 48.86], [1.99, 0.66, 48.69], [1.99, 0.67, 46.08], [0.04, 17.62, 46.14], [0.05, 17.62, 43.26], [1.99, 0.66, 43.26], [1.99, 0.66, 40.46], [0.05, 17.62, 40.46], [0.05, 17.62, 37.66], [1.99, 0.66, 37.66], [1.99, 0.6, 34.85], [0.05, 17.65, 34.87], [0.04, 2.37, 32.05], [1.98, 0.67, 32.26], [0.05, 13.85, 48.86], [1.99, 15.73, 48.69], [1.99, 15.74, 46.08], [0.04, 13.86, 46.14], [0.05, 13.85, 43.26], [1.99, 15.73, 43.26], [1.99, 15.73, 40.46], [0.05, 13.85, 40.46], [0.05, 13.85, 37.66], [1.99, 15.73, 37.66], [1.99, 15.73, 34.86], [0.04, 13.86, 34.83], [0.06, 17.53, 31.88], [1.98, 15.72, 32.26]], "relaxed_positions_A": [[1.94, 3.78, 7.14], [1.94, 6.94, 7.83], [3.88, 1.99, 7.6], [1.94, 0.11, 7.5], [3.88, 6.16, 9.52], [3.88, 9.02, 9.64], [1.94, 4.29, 9.76], [0.0, 2.42, 10.17], [1.94, 8.6, 11.85], [1.94, 2.01, 12.16], [0.0, 6.72, 12.16], [1.94, 4.85, 12.47], [3.89, 1.58, 14.2], [0.0, 4.42, 14.52], [1.94, 9.13, 14.52], [0.0, 7.25, 14.83], [1.94, 3.99, 16.56], [1.94, 6.82, 16.87], [0.0, 2.11, 16.87], [1.94, 0.23, 17.18], [3.89, 6.39, 18.91], [0.0, 9.22, 19.22], [1.94, 4.51, 19.22], [0.0, 2.64, 19.54], [1.94, 8.8, 21.26], [1.94, 2.21, 21.58], [0.0, 6.92, 21.58], [1.94, 5.04, 21.89], [3.89, 1.78, 23.62], [0.0, 4.61, 23.93], [1.94, 9.32, 23.93], [0.0, 7.48, 24.31], [1.95, 4.15, 25.96], [1.95, 6.7, 26.56], [0.01, 2.37, 26.25], [1.95, 0.45, 26.52], [0.02, 6.29, 28.76], [0.0, 18.73, 28.43], [1.96, 4.41, 29.28], [0.02, 2.52, 28.91], [1.94, 13.2, 7.14], [1.94, 16.36, 7.83], [3.88, 11.41, 7.6], [1.94, 9.53, 7.5], [3.88, 15.58, 9.52], [3.88, 18.44, 9.64], [1.94, 13.71, 9.76], [0.0, 11.84, 10.17], [1.94, 18.02, 11.85], [1.94, 11.43, 12.16], [0.0, 16.14, 12.16], [1.94, 14.26, 12.47], [3.89, 11.0, 14.2], [0.0, 13.84, 14.52], [1.94, 18.55, 14.52], [0.0, 16.67, 14.83], [1.94, 13.41, 16.56], [1.94, 16.24, 16.87], [0.0, 11.53, 16.87], [1.94, 9.65, 17.18], [3.89, 15.81, 18.91], [0.0, 18.64, 19.22], [1.94, 13.93, 19.22], [0.0, 12.06, 19.54], [1.94, 18.21, 21.26], [1.94, 11.63, 21.58], [0.0, 16.34, 21.58], [1.94, 14.46, 21.89], [3.89, 11.2, 23.62], [0.0, 14.03, 23.93], [1.94, 18.74, 23.93], [3.88, 16.85, 24.25], [1.95, 13.74, 25.91], [1.86, 16.56, 26.4], [0.01, 11.84, 26.3], [1.95, 10.02, 26.62], [0.02, 16.13, 28.65], [0.01, 8.53, 27.61], [1.96, 14.26, 28.45], [0.02, 12.49, 28.94], [0.04, 10.07, 48.88], [1.98, 11.95, 48.72], [1.98, 11.96, 46.1], [0.03, 10.08, 46.17], [0.04, 10.07, 43.29], [1.98, 11.96, 43.29], [1.98, 11.96, 40.49], [0.04, 10.07, 40.49], [0.04, 10.07, 37.69], [1.98, 11.96, 37.69], [1.98, 11.94, 34.89], [0.04, 10.03, 34.89], [0.04, 13.83, 32.12], [1.98, 11.91, 32.34], [0.04, 6.31, 48.88], [1.98, 8.19, 48.72], [1.98, 8.2, 46.1], [0.03, 6.31, 46.17], [0.04, 6.31, 43.29], [1.98, 8.19, 43.29], [1.98, 8.19, 40.49], [0.04, 6.31, 40.49], [0.04, 6.31, 37.69], [1.98, 8.19, 37.69], [1.98, 8.26, 34.83], [0.04, 6.2, 34.71], [0.03, 10.19, 31.85], [1.97, 8.21, 32.24], [0.04, 2.54, 48.88], [1.98, 4.42, 48.72], [1.98, 4.43, 46.1], [0.03, 2.55, 46.17], [0.04, 2.54, 43.29], [1.98, 4.42, 43.29], [1.98, 4.42, 40.49], [0.04, 2.54, 40.49], [0.04, 2.54, 37.69], [1.98, 4.42, 37.69], [1.98, 4.44, 34.96], [0.04, 2.64, 34.77], [0.03, 6.5, 32.0], [1.96, 4.46, 31.16], [0.04, 17.61, 48.88], [1.98, 0.65, 48.72], [1.98, 0.66, 46.1], [0.03, 17.62, 46.17], [0.04, 17.61, 43.29], [1.98, 0.66, 43.29], [1.98, 0.66, 40.49], [0.04, 17.61, 40.49], [0.04, 17.61, 37.69], [1.98, 0.66, 37.69], [1.98, 0.6, 34.87], [0.04, 17.64, 34.83], [0.03, 2.38, 32.08], [1.97, 0.68, 32.3], [0.04, 13.84, 48.88], [1.98, 15.72, 48.72], [1.98, 15.73, 46.1], [0.03, 13.85, 46.17], [0.04, 13.84, 43.29], [1.98, 15.73, 43.29], [1.98, 15.73, 40.49], [0.04, 13.84, 40.49], [0.04, 13.84, 37.69], [1.98, 15.73, 37.69], [1.98, 15.72, 34.88], [0.04, 13.85, 34.84], [0.05, 17.52, 31.94], [1.98, 15.71, 32.29]], "largest_force_eV_per_A": 0.013}, "notes_on_the_results": {"warnings": ["The joined cell has rearranged, moving an atom of Ag in AgScSe₂ by 1.4 Å, and another search could end elsewhere.", "Alone, the slab of AgScSe₂ has rearranged, moving an atom of Ag by 1.3 Å, much as in the joined cell. Its bare levels are that slab's, and the work is measured against it."]}, "run_times": ["structure search with the learned potential PET-MAD and D3 (150 atoms): 284 s on 16 vCPUs (AMD EPYC).", "r²SCAN+rVV10 potentials and edges of a bulk crystal in our DFT code, 2 runs (2 to 4 atoms): 3 to 4 s each on 16 vCPUs (AMD EPYC).", "HSE06 band edges of a bulk crystal in our DFT code, 2 runs (2 to 4 atoms): 5 to 14 s each on 16 vCPUs (AMD EPYC).", "r²SCAN+rVV10 relaxation of a slab in our DFT code, 3 runs (70 to 150 atoms): 91 to 1,612 s each on 16 vCPUs (AMD EPYC, Intel Xeon).", "r²SCAN+rVV10 single point of a slab in our DFT code, 3 runs (70 to 150 atoms): 54 to 639 s each on 16 vCPUs (Intel Xeon)."]}